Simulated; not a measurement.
{"formula": "La4Pt2Cu5", "space_group": "P2/m", "property": "orbital make-up of the electronic states", "method": {"name": "r²SCAN, with Löwdin's projections of the states", "program": "our DFT code", "known_error": "In our tests on 61 crystals, our DFT code and VASP agreed within 0.05 eV on a centre and 1 point on a share nine times in ten, but another choice of orbitals often changes a share by 10 to 60% of itself, and typically moves a centre by 0.1 eV, or by 0.3 for an early metal's d and 0.7 for a metal's p."}, "notes": ["Our DFT code projects the states on free atoms' orbitals, made orthogonal by Löwdin's method, and our own script averages over energy, so counts and shares are approximate.", "A shell's centre is the mean energy of the middle 80% of its filled states, over all its element's atoms, and its marks are the means around their 10% and 90% points. Its count includes its share of the bonds, so a formally empty shell has one too.", "Energies are from the Fermi level, and states are counted down to −12 eV, or −17 for La 5d. A shell may have gaps between its marks, so its centre is a mean and needn't be a level. Weight in a distant band can pull a mark far out, and the centre too.", "Densities of states are of both spins, and are converged to about 5%, except beside narrow peaks and in dips. Those at the Fermi level are averaged over about 0.1 eV, so beside a steep edge they take in its tail.", "The rest of the states lies in shells that aren't named, such as most elements' outer s, or in no orbital, as between the atoms. Most metals' empty p shells aren't projected on, so their neighbours' counts and shares take in part of that weight.", "The d shell of La is wide enough to take in part of the neighbours' states, so its weight in the filled states and at the Fermi level can be too high.", "The f shell of La is empty in the free atom, so its count is mixed in from other states, and its weight in the filled states and at the Fermi level depends much on the projection.", "These states are calculated without spin–orbit coupling, which would split Pt 5d."], "structure": {"cell": {"a": 7.139, "b": 4.01, "c": 8.629, "beta": 86.62}, "sites": [["La", "2m", 0.2506, 0, 0.6304], ["La", "2m", 0.2626, 0, 0.1473], ["Pt", "2n", 0.4354, 0.5, 0.3529], ["Cu", "1b", 0, 0.5, 0], ["Cu", "2n", 0.0794, 0.5, 0.3757], ["Cu", "2n", 0.3619, 0.5, 0.9014]], "relaxed_in": "r²SCAN", "starting_structure": "a guess, made by putting other elements into a known structure and scaling its cell"}, "values": {"filled_shells": {"La 5d": {"electrons_per_atom": 2.3, "centre_eV": -2.51, "lower_mark_eV": -4.8, "upper_mark_eV": -0.3}, "La 4f": {"electrons_per_atom": 0.2, "centre_eV": -2.26, "lower_mark_eV": -4.3, "upper_mark_eV": -0.2}, "Pt 5d": {"electrons_per_atom": 9.0, "centre_eV": -3.63, "lower_mark_eV": -4.8, "upper_mark_eV": -2.0}, "Cu 3d": {"electrons_per_atom": 9.7, "centre_eV": -3.1, "lower_mark_eV": -3.9, "upper_mark_eV": -2.4}}, "states_at_the_fermi_level_per_eV_per_atom": 0.6, "mean_states_per_eV_per_atom_in_ranges_from_the_fermi_level": {"−1.5 to 0 eV": 0.46, "−0.3 to 0 eV": 0.55, "0 to 0.3 eV": 0.66, "0 to 1.5 eV": 0.92}, "shares_at_the_fermi_level_percent": {"La 5d": 57, "La 4f": 5, "Cu 3d": 5, "Pt 5d": 5, "the rest": 27}, "states_at_the_fermi_level_per_eV_per_atom_of_its_element": {"La 5d": 0.95, "La 4f": 0.091, "Pt 5d": 0.15, "Cu 3d": 0.07}}, "ground_state": {"method": "r²SCAN", "program": "our DFT code", "energy_above_hull_meV_per_atom": 135, "magnetic_order": "none"}, "notes_on_the_results": {"notes": ["Within 1.5 eV of the Fermi level the density of states, per eV and atom and averaged over about 0.1 eV, is highest (1.20) at the upper end of that range. Within 1.5 eV of the Fermi level it is lowest (0.35) at −0.40 eV."]}, "run_times": {"this_property": ["Our DFT code, r²SCAN single point with density of states (11 atoms, 180 k-points, 1,152-point k-mesh for the density of states): 70 s on 16 vCPUs (Intel Xeon)."]}}